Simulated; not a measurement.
{"title": "I dissolved in ordered TiAlN₂, between its sites and at its vacancies", "series": ["I in conducting nitrides, at vacancies", "I in conducting nitrides, between the sites", "Light impurities in ordered TiAlN₂, at Al vacancies", "Light impurities in ordered TiAlN₂, at N vacancies", "Light impurities in ordered TiAlN₂, at Ti vacancies", "Light impurities in ordered TiAlN₂, between the sites"], "method": "Plane-wave PAW DFT in VASP 6.6.1, in a neutral periodic cell of the ideal crystal, of fixed size, with no spin–orbit coupling. The supercells have no spin, though PBEsol tested the guest's main structures for a moment. The learned potentials PET-OMat-S 1.0 and PET-MAD-S 1.6 proposed structures and shaped the optimiser's steps, and give none of the values. r²SCAN relaxed them with quicker settings: a coarse 2×2×2 k-mesh, a smearing of 0.2 eV, a cutoff of 400 eV, and softer PAW datasets, some with fewer semicore shells. Those also gave the guest's force constants, by central differences with the host held still. Its final energies are single points at 500 eV, with the recommended or harder datasets, on a 5×5×5 mesh in the coarse mesh's density (Harris's energy), extrapolated from a smearing of 0.1 eV to none. For those each structure was given any symmetry that it had within 0.1 Å, and stretched to those datasets' lattice, which was relaxed at 800 eV. r²SCAN+rVV10, PBEsol and RPBE gave single points at those structures on the coarse mesh, stretched to each one's own lattice (for r²SCAN+rVV10 only to first order, by the pressure), and take r²SCAN's correction for the mesh and its force constants. Each relaxed its own gases and elements.", "search": "Each potential relaxed the guest from starts all over the crystal and within 2.8 Å of each vacancy, and shook the lowest forms. Forms with a neighbour of another element in the vacancy, and the guest at that neighbour's site, were also sought. r²SCAN screened the unlike low ones by single points, and relaxed the likeliest. A lower form can be missed, and the guest meets no other defect or guest. Twenty random cases were searched again, harder and from another seed but with the same potentials. They gave no lower interstitial, and one trap that was 0.04 eV lower. ", "definitions": "A solution energy is that of putting one guest atom in the crystal, in the lowest form found, and is positive where that costs energy. It's static unless it has the zero-point energies, of the guest and the gas alone. At a vacancy the guest may take the empty site or lie beside it, and the removed atom joins its own pure element (face-centred cubic Al; N₂ gas; hexagonal close-packed Ti), so those energies are lower in a crystal that is poor in that element, and the sites are not for one equilibrium. A binding energy is that gained when an interstitial guest meets a vacancy that is already there. A solubility is the guests per host atom in equilibrium with 1 bar of each named gas, for an ideal gas and guests that don't meet. Above about −2 it only says how far the guest's activity must fall for the solution to be dilute, and any compound that the guest forms with the host would cap it. Values at a temperature count the guest's own harmonic vibrations and its equivalent places, but not the host's vibrations, expansion, melting or changes of phase, which can be worth a decade or two. A relaxation volume is the defect's swelling of the crystal at a fixed shape: the rise in the cell's pressure times its volume, over the bulk modulus for an even scaling of the perfect crystal. A free crystal's can differ much where the crystal is anisotropic or its atoms shift under pressure, and a small one even in sign. The strain energy is roughly what the even swelling would release, and hasn't been taken off.", "known_errors": "We found no sound measurement for this sort of guest and host, so these values are unchecked. In tests, a still finer mesh moved solution and binding energies by up to 0.07 eV (6%) in eight cases, harder datasets at 600 eV by up to 0.04 eV (1%) in six, and a self-consistent density moved five solution energies by up to 0.03 eV (1%). Seventeen metals' vacancies were within 3% of a second program's. The fine mesh's own correction can be 0.6 eV (20 to 60%), so the other methods, which borrow it, aren't wholly independent. The cell's size wasn't tested. Relaxation volumes come from the coarse mesh, and were up to 12% off for five interstitials, and probably about 20% for copper's vacancy, though one doubtful test gave 50%.", "doubts": ["Some of these results are doubtful; see the notes after them."], "host": {"name": "ordered TiAlN₂", "structure": "rock salt with its two metals in the γ-LiFeO₂ order, as a model of the random alloy", "space_group": "I4_1/amd (141)", "r²SCAN lattice constants, Å": [4.155, 4.155, 8.318], "r²SCAN bulk modulus, under a uniform stretch with no relaxation, GPa": 278, "supercell": "128 sites, about 12 Å or more from their images", "formation energy, eV per atom": {"r²SCAN": -1.56, "r²SCAN+rVV10": -1.63, "PBEsol": -1.52, "RPBE": -1.14}, "r²SCAN mean Bader charges, e": {"Ti": 1.82, "Al": 2.46, "N": -2.14}}, "forms": {"as an interstitial": {"solution energy, eV": {"from I₂ gas": {"static": {"r²SCAN": 14.58, "r²SCAN+rVV10": 14.44, "PBEsol": 13.48, "RPBE": 13.54}, "with zero-point energies": {"r²SCAN": 14.62, "r²SCAN+rVV10": 14.48, "PBEsol": 13.52, "RPBE": 13.58}}, "from HI, leaving H₂": {"static": {"r²SCAN": 14.66, "r²SCAN+rVV10": 14.5, "PBEsol": 13.57, "RPBE": 13.58}, "with zero-point energies": {"r²SCAN": 14.7, "r²SCAN+rVV10": 14.54, "PBEsol": 13.6, "RPBE": 13.62}}}, "agreement": "r²SCAN, r²SCAN+rVV10, PBEsol and RPBE put the static solution energy from I₂ gas from 13.48 to 14.58 eV, a spread of 8% of r²SCAN's value.", "log₁₀ of the solubility in this form": {"under I₂": {"100 °C": {"r²SCAN": -202.6, "r²SCAN+rVV10": -200.7, "PBEsol": -187.8, "RPBE": -188.5}, "400 °C": {"r²SCAN": -114.6, "r²SCAN+rVV10": -113.5, "PBEsol": -106.4, "RPBE": -106.8}, "800 °C": {"r²SCAN": -73.7, "r²SCAN+rVV10": -73.1, "PBEsol": -68.5, "RPBE": -68.8}}, "under HI and H₂": {"100 °C": {"r²SCAN": -204.3, "r²SCAN+rVV10": -202.2, "PBEsol": -189.6, "RPBE": -189.7}, "400 °C": {"r²SCAN": -115.8, "r²SCAN+rVV10": -114.6, "PBEsol": -107.6, "RPBE": -107.7}, "800 °C": {"r²SCAN": -74.6, "r²SCAN+rVV10": -73.9, "PBEsol": -69.4, "RPBE": -69.5}}}, "r²SCAN's lowest form": {"form": "The guest is on a site of N, 0.12 Å from its centre. Site with no atom of its own within 0.7 Å: N (2.8 Å from the guest). An atom of N (2.9 Å from the guest) lies off the sites, or shares one. An atom of N (2.9 Å from the guest) lies off the sites, or shares one.", "guest's nearest atoms' distances, Å": {"Al": [2.38, 2.41, 2.46], "Ti": [2.42, 2.45, 2.52], "N": [2.84, 2.88, 2.88, 2.91, 2.94, 2.98, 3.0, 3.01, 3.02, 3.05, 3.07]}, "guest's Bader charge, e": -0.84, "guest's Bader volume, Å³": 20.6, "quanta of the guest's vibrations, meV": [27, 29, 33], "relaxation volume, Å³": 35.0, "strain energy of the fixed cell, eV": 0.93, "atoms around the guest (x y z from it, Å)": "Al -0.27 0.34 2.34; Al 2.40 0.10 -0.20; Ti -0.05 -2.38 -0.46; Ti -0.05 2.44 -0.27; Al -2.45 0.10 -0.20; Ti -0.07 0.09 -2.52; N 2.20 0.10 1.80; N -2.22 0.13 1.83; N -0.04 -1.49 2.47; N -0.04 -2.47 1.52; N 2.07 -2.06 -0.32; N -2.15 -2.04 -0.32; N 2.06 0.09 -2.17; N -0.06 2.21 2.04; N 2.05 2.20 -0.29; N -2.15 0.09 -2.17; N -2.13 2.19 -0.29; N -0.04 -2.00 -2.48; N -0.05 2.16 -2.40; Ti 1.96 -1.96 1.94; Ti -2.05 -2.01 1.95"}, "other low forms": [{"static energy over that form, eV": {"r²SCAN": 0.17, "r²SCAN+rVV10": 0.16, "PBEsol": 0.1, "RPBE": 0.15}, "in r²SCAN": {"form": "The guest is on a site of N, 0.1 Å from its centre. Site with no atom of its own within 0.7 Å: N (2.7 Å from the guest). An atom of N (2.8 Å from the guest) lies off the sites, or shares one. An atom of N (2.8 Å from the guest) lies off the sites, or shares one.", "guest's nearest atoms' distances, Å": {"Al": [2.39, 2.45, 2.48], "Ti": [2.41, 2.41, 2.5], "N": [2.77, 2.83, 2.92, 2.97, 2.97, 2.99, 3.0, 3.0, 3.04, 3.04, 3.05]}, "guest's Bader charge, e": -0.83, "guest's Bader volume, Å³": 20.4, "quanta of the guest's vibrations, meV": [26, 30, 34], "relaxation volume, Å³": 34.6, "strain energy of the fixed cell, eV": 0.9, "atoms around the guest (x y z from it, Å)": "Al 0.00 0.36 -2.36; Ti -2.40 0.09 0.19; Ti 2.40 0.09 0.19; Al 0.00 -2.42 0.39; Al 0.00 2.48 0.14; Ti 0.00 0.13 2.50; N 0.00 -1.47 -2.35; N 0.00 -2.45 -1.42; N 0.00 2.24 -1.88; N -2.16 -2.02 0.28; N 2.16 -2.02 0.28; N 0.00 -2.01 2.21; N 2.15 0.15 -2.09; N -2.15 0.15 -2.09; N 2.11 2.18 0.23; N -2.11 2.18 0.23; N 0.00 2.19 2.12; N -2.08 0.09 2.35; N 2.08 0.09 2.35; Ti -2.01 -1.98 -1.92; Ti 2.01 -1.98 -1.92"}}]}, "at the Al vacancy": {"lone vacancy's formation energy, eV": {"r²SCAN": 0.95, "r²SCAN+rVV10": 1.09, "PBEsol": 1.53, "RPBE": 0.77}, "solution energy, with the making of the vacancy, eV": {"from I₂ gas": {"static": {"r²SCAN": 11.52, "r²SCAN+rVV10": 11.3, "PBEsol": 10.42, "RPBE": 10.63}, "with zero-point energies": {"r²SCAN": 11.55, "r²SCAN+rVV10": 11.33, "PBEsol": 10.45, "RPBE": 10.66}}, "from HI, leaving H₂": {"static": {"r²SCAN": 11.59, "r²SCAN+rVV10": 11.37, "PBEsol": 10.51, "RPBE": 10.67}, "with zero-point energies": {"r²SCAN": 11.62, "r²SCAN+rVV10": 11.39, "PBEsol": 10.53, "RPBE": 10.7}}}, "binding energy, eV": {"static": {"r²SCAN": 4.02, "r²SCAN+rVV10": 4.23, "PBEsol": 4.59, "RPBE": 3.68}, "with zero-point energies": {"r²SCAN": 4.02, "r²SCAN+rVV10": 4.23, "PBEsol": 4.6, "RPBE": 3.69}}, "agreement": "r²SCAN, r²SCAN+rVV10, PBEsol and RPBE put the static binding energy from 3.68 to 4.59 eV, a spread of 23% of r²SCAN's value.", "log₁₀ of the vacancies per host atom that would trap half of the guests": {"100 °C": {"r²SCAN": -54.2, "r²SCAN+rVV10": -57.0, "PBEsol": -61.9, "RPBE": -49.7}, "400 °C": {"r²SCAN": -30.0, "r²SCAN+rVV10": -31.6, "PBEsol": -34.3, "RPBE": -27.5}, "800 °C": {"r²SCAN": -18.8, "r²SCAN+rVV10": -19.8, "PBEsol": -21.4, "RPBE": -17.2}}, "the lone vacancy, in r²SCAN": "Its lowest form found isn't the plain one. Site with no atom of its own within 0.7 Å: Ti (2.9 Å from the emptied site). An atom of Ti (0.0 Å from the emptied site) stands on a site of Al.", "in r²SCAN": {"form": "The guest is on a site of Ti, 0.51 Å from its centre. An atom of Ti (2.5 Å from the guest) stands on a site of Al.", "guest's nearest atoms' distances, Å": {"N": [2.05, 2.05, 2.45, 2.45, 2.56, 2.56], "Ti": [2.53]}, "guest's Bader charge, e": 0.9, "guest's Bader volume, Å³": 15.3, "quanta of the guest's vibrations, meV": [20, 27, 29], "relaxation volume, Å³": 17.5, "strain energy of the fixed cell, eV": 0.23, "atoms around the guest (x y z from it, Å)": "N 1.94 -0.62 0.28; N -0.62 1.94 -0.28; N -0.34 -0.45 2.39; N -0.45 -0.34 -2.39; Ti 1.79 1.79 0.00; N -2.53 -0.35 0.07; N -0.35 -2.53 -0.07; Ti -0.31 1.69 2.06; Ti 1.69 -0.31 -2.06; Al 1.79 -0.44 2.20; Al -0.44 1.79 -2.20; Al 1.71 -2.54 0.03; Al -2.54 1.71 -0.03; Al -2.42 -0.36 2.07; Al -0.36 -2.42 -2.07; N 1.75 1.71 2.08; N 1.71 1.75 -2.08; Ti -0.36 -2.45 2.16; Ti -2.45 -0.36 -2.16; Al -2.37 -2.37 0.00"}}, "at the N vacancy": {"lone vacancy's formation energy, eV": {"r²SCAN": 4.16, "r²SCAN+rVV10": 4.33, "PBEsol": 3.82, "RPBE": 3.12}, "solution energy, with the making of the vacancy, eV": {"from I₂ gas": {"static": {"r²SCAN": 12.85, "r²SCAN+rVV10": 12.8, "PBEsol": 11.72, "RPBE": 11.44}, "with zero-point energies": {"r²SCAN": 12.89, "r²SCAN+rVV10": 12.84, "PBEsol": 11.76, "RPBE": 11.48}}, "from HI, leaving H₂": {"static": {"r²SCAN": 12.93, "r²SCAN+rVV10": 12.87, "PBEsol": 11.8, "RPBE": 11.48}, "with zero-point energies": {"r²SCAN": 12.97, "r²SCAN+rVV10": 12.9, "PBEsol": 11.84, "RPBE": 11.52}}}, "binding energy, eV": {"static": {"r²SCAN": 5.89, "r²SCAN+rVV10": 5.97, "PBEsol": 5.58, "RPBE": 5.22}, "with zero-point energies": {"r²SCAN": 5.89, "r²SCAN+rVV10": 5.97, "PBEsol": 5.58, "RPBE": 5.21}}, "agreement": "r²SCAN, r²SCAN+rVV10, PBEsol and RPBE put the static binding energy from 5.22 to 5.97 eV, a spread of 13% of r²SCAN's value.", "log₁₀ of the vacancies per host atom that would trap half of the guests": {"100 °C": {"r²SCAN": -79.2, "r²SCAN+rVV10": -80.3, "PBEsol": -75.1, "RPBE": -70.1}, "400 °C": {"r²SCAN": -43.7, "r²SCAN+rVV10": -44.3, "PBEsol": -41.4, "RPBE": -38.7}, "800 °C": {"r²SCAN": -27.3, "r²SCAN+rVV10": -27.7, "PBEsol": -25.8, "RPBE": -24.1}}, "in r²SCAN": {"form": "The guest is on a site of N, 0.02 Å from its centre.", "guest's nearest atoms' distances, Å": {"Al": [2.35, 2.43, 2.43], "Ti": [2.41, 2.41, 2.48], "N": [2.86, 2.86, 2.96, 2.96, 2.97, 2.97, 2.99, 2.99, 2.99, 2.99]}, "guest's Bader charge, e": -0.85, "guest's Bader volume, Å³": 20.2, "quanta of the guest's vibrations, meV": [27, 31, 34], "relaxation volume, Å³": 25.3, "strain energy of the fixed cell, eV": 0.48, "atoms around the guest (x y z from it, Å)": "Al 0.00 0.00 2.35; Ti -2.41 0.00 -0.18; Ti 2.41 0.00 -0.18; Al 0.00 2.43 -0.11; Al 0.00 -2.43 -0.11; Ti 0.00 0.00 -2.48; N 0.00 2.14 1.90; N 0.00 -2.14 1.90; N 0.00 -2.10 -2.09; N 0.00 2.10 -2.09; N -2.08 0.00 2.12; N 2.08 0.00 2.12; N 2.12 2.09 -0.20; N -2.12 -2.09 -0.20; N 2.12 -2.09 -0.20; N -2.12 2.09 -0.20; N 2.08 0.00 -2.31; N -2.08 0.00 -2.31"}}, "at the Ti vacancy": {"lone vacancy's formation energy, eV": {"r²SCAN": 2.19, "r²SCAN+rVV10": 2.36, "PBEsol": 2.95, "RPBE": 2.07}, "solution energy, with the making of the vacancy, eV": {"from I₂ gas": {"static": {"r²SCAN": 12.66, "r²SCAN+rVV10": 12.47, "PBEsol": 11.73, "RPBE": 11.83}, "with zero-point energies": {"r²SCAN": 12.7, "r²SCAN+rVV10": 12.5, "PBEsol": 11.76, "RPBE": 11.86}}, "from HI, leaving H₂": {"static": {"r²SCAN": 12.74, "r²SCAN+rVV10": 12.54, "PBEsol": 11.81, "RPBE": 11.87}, "with zero-point energies": {"r²SCAN": 12.77, "r²SCAN+rVV10": 12.57, "PBEsol": 11.84, "RPBE": 11.9}}}, "binding energy, eV": {"static": {"r²SCAN": 4.11, "r²SCAN+rVV10": 4.32, "PBEsol": 4.71, "RPBE": 3.78}, "with zero-point energies": {"r²SCAN": 4.11, "r²SCAN+rVV10": 4.33, "PBEsol": 4.72, "RPBE": 3.79}}, "agreement": "r²SCAN, r²SCAN+rVV10, PBEsol and RPBE put the static binding energy from 3.78 to 4.71 eV, a spread of 23% of r²SCAN's value.", "log₁₀ of the vacancies per host atom that would trap half of the guests": {"100 °C": {"r²SCAN": -55.4, "r²SCAN+rVV10": -58.3, "PBEsol": -63.5, "RPBE": -51.0}, "400 °C": {"r²SCAN": -30.7, "r²SCAN+rVV10": -32.3, "PBEsol": -35.1, "RPBE": -28.2}, "800 °C": {"r²SCAN": -19.2, "r²SCAN+rVV10": -20.2, "PBEsol": -22.0, "RPBE": -17.6}}, "the lone vacancy, in r²SCAN": "Its lowest form found isn't the plain one. Site with no atom of its own within 0.7 Å: Al (2.9 Å from the emptied site). An atom of Al (0.1 Å from the emptied site) stands on a site of Ti.", "in r²SCAN": {"form": "The guest is on a site of Al, 0.52 Å from its centre. An atom of Al (3.1 Å from the guest) stands on a site of Ti.", "guest's nearest atoms' distances, Å": {"N": [2.07, 2.12, 2.44, 2.44, 2.45, 2.68], "Ti": [2.47, 2.6, 2.6]}, "guest's Bader charge, e": 0.78, "guest's Bader volume, Å³": 15.5, "quanta of the guest's vibrations, meV": [22, 26, 27], "relaxation volume, Å³": 14.2, "strain energy of the fixed cell, eV": 0.15, "atoms around the guest (x y z from it, Å)": "N 0.66 0.00 -1.96; N -2.04 0.00 0.57; N 0.55 -2.38 0.13; N 0.55 2.38 0.13; N 0.43 0.00 2.41; Ti -1.68 0.00 -1.81; Ti -1.60 -2.04 0.24; Ti -1.60 2.04 0.24; N 2.67 0.00 0.28; Al 0.52 -2.18 -1.86; Al 0.52 2.18 -1.86; Al -1.67 0.00 2.43; Ti 0.44 2.08 2.31; Ti 0.44 -2.08 2.31; Al 2.58 0.00 -1.79; N -1.62 2.09 -1.94; N -1.62 -2.09 -1.94; Ti 2.52 2.13 0.28; Ti 2.52 -2.13 0.28; Al 2.49 0.00 2.28"}}}, "notes_on_the_results": {"doubts": ["The fixed cell holds 0.93 eV of strain with the lowest interstitial, and in a larger one its energy would probably be lower by half of that or more.", "The fixed cell holds 0.48 eV of strain with the guest at the N vacancy, and in a larger one its energy would probably be lower by half of that or more."]}, "run_times": ["a perfect crystal, relaxed in r²SCAN in VASP, 4 runs (1 to 8 atoms): 50 to 2,509 s each on 32 vCPUs (AMD EPYC).", "a perfect crystal, relaxed in PBEsol in VASP, 3 runs (1 to 8 atoms): 27 to 818 s each on 32 vCPUs (AMD EPYC).", "a perfect crystal, relaxed in RPBE in VASP, 3 runs (1 to 8 atoms): 27 to 925 s each on 32 vCPUs (AMD EPYC).", "a perfect crystal, relaxed in r²SCAN+rVV10 in VASP, 3 runs (1 to 8 atoms): 52 to 1,733 s each on 32 vCPUs (AMD EPYC).", "a reference gas, relaxed in r²SCAN in VASP, with its vibrations, 4 runs (2 atoms): 191 to 381 s each on 16 vCPUs (AMD EPYC, Intel Xeon).", "a reference gas, relaxed in PBEsol in VASP, with its vibrations, 4 runs (2 atoms): 65 to 195 s each on 16 vCPUs (AMD EPYC).", "a reference gas, relaxed in RPBE in VASP, with its vibrations, 4 runs (2 atoms): 65 to 185 s each on 16 vCPUs (AMD EPYC).", "a reference gas, relaxed in r²SCAN+rVV10 in VASP, with its vibrations, 4 runs (2 atoms): 435 to 1,448 s each on 16 vCPUs (AMD EPYC, Intel Xeon).", "single points in r²SCAN and r²SCAN+rVV10 in VASP, with Bader charges by critic2, and r²SCAN's levels on the fine mesh, 13 runs (127 to 129 atoms): 2,977 to 10,390 s each on 32 vCPUs (AMD EPYC, Intel Xeon).", "a PBEsol single point in VASP, on the coarse mesh, 13 runs (127 to 129 atoms): 578 to 1,342 s each on 16 vCPUs (AMD EPYC, Intel Xeon).", "a RPBE single point in VASP, on the coarse mesh, 13 runs (127 to 129 atoms): 612 to 1,480 s each on 16 vCPUs (AMD EPYC, Intel Xeon).", "a search for forms and paths with the learned potential PET-OMat-S 1.0, which only proposes structures (129 atoms): 2,295 s on 8 vCPUs (Intel Xeon).", "a search for forms and paths with the learned potential PET-MAD-S 1.6, which only proposes structures (129 atoms): 4,115 s on 8 vCPUs (AMD EPYC).", "the choice of the next runs, with any further paths from the learned potential PET-OMat-S 1.0, 11 runs: 3 to 9 s each on 4 vCPUs (AMD EPYC, Intel Xeon).", "a r²SCAN single point in VASP, to screen a proposed structure, 95 runs (127 to 129 atoms): 600 to 1,855 s each on 16 vCPUs (AMD EPYC, Intel Xeon).", "a r²SCAN relaxation in VASP, with the guest's force constants, 14 runs (128 to 129 atoms): 1,613 to 3,409 s each on 32 vCPUs (AMD EPYC, Intel Xeon).", "a r²SCAN search for a saddle in VASP, with the guest's force constants and a descent to its ends, 4 runs (129 atoms): 4,496 to 11,720 s each on 32 vCPUs (AMD EPYC).", "PBEsol single points in VASP, with and without spin, 5 runs (128 to 129 atoms): 1,591 to 2,471 s each on 16 vCPUs (AMD EPYC, Intel Xeon).", "a search for single sites' forms with the learned potential PET-MAD-S 1.6, which only proposes structures, 3 runs (127 atoms): 409 to 637 s each on 4 vCPUs (AMD EPYC, Intel Xeon).", "a search for single sites' forms with the learned potential PET-OMat-S 1.0, which only proposes structures, 6 runs (127 atoms): 45 to 421 s each on 4 vCPUs (AMD EPYC, Intel Xeon).", "a r²SCAN relaxation in VASP, 4 runs (127 atoms): 893 to 1,610 s each on 32 vCPUs (AMD EPYC, Intel Xeon).", "a search for the guest's forms at a vacancy with the learned potential PET-OMat-S 1.0, which only proposes structures, 6 runs (128 atoms): 139 to 479 s each on 8 vCPUs (AMD EPYC, Intel Xeon).", "a search for the guest's forms at a vacancy with the learned potential PET-MAD-S 1.6, which only proposes structures, 3 runs (128 atoms): 237 to 401 s each on 8 vCPUs (AMD EPYC, Intel Xeon)."]}